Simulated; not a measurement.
{"property": "ideal tensile strength", "host": "CuZn", "host_structure": "B2", "load": "tension along [1 1 0]", "series": ["Ideal strengths of B2 CuZn", "The ideal strength of B2 crystals in tension along [1 1 0]"], "definition": "The crystal is stretched along [1 1 0], which is z, with its atoms and the other five stresses relaxed. The x axis is along [0 0 1]. The ideal strength is the first peak of the true stress against the engineering strain, along a path that keeps the cell's periodicity and the symmetry that the load leaves. It is an upper bound for a crystal with no defects, and real ones usually fail far below it.", "method": "r²SCAN, PBEsol and RPBE each relaxed the crystal and followed its own path, in VASP 6.6.1 (a patched build), in a cell of 2 atoms with 6,750 k-points and Methfessel–Paxton smearing of 0.2 eV. All values are from plane waves to 600 eV and the PAW datasets Cu_GW and Zn_GW. Stresses were corrected for the basis's Pulay stress. An optimiser of ours relaxed whatever the load's symmetry leaves free, until what was left should change the stress by about 1% or 0.02 GPa, though a point, even the peak, can be some 6% high where the crystal is about to give way. The highest point was then nudged, within that symmetry, and relaxed again more tightly. A fall of under 2% or 0.12 GPa isn't counted as a peak. The peak is the highest calculated point, so its strain can be off by half a step, and its stress can be about 2% low. The runs had no spin. r²SCAN's path was tested near its highest stress, and further back if it was unstable there. The test took the phonons by finite displacements (Phonopy), at the 16 wavevectors of a supercell of 32 atoms with 216 k-points, and long waves in every direction from the elastic constants under that stress. It misses instabilities at other wavevectors, and any that has healed by that strain. Wavevectors are in the conventional cell's reciprocal vectors. There is no spin–orbit coupling, zero-point motion or temperature.", "known_errors": "On the cases calculated so far, the main method missed its check against published measurements, most of them taken from abstracts or at second hand: the limit in tension should be at least the strength of the best whiskers, nanowires and sheets, and was 2.4 times that at the median of 31 axes. But it was over 10% below in 5, mostly fcc metals along [1 1 0], whose measurements are themselves doubtful. Over all, the order was right in 84% of the pairs whose measurements differ by over 30%. In a sample of cases, a finer k-mesh with less smearing moved most peaks by under 1%, but several metals' by up to 7%. Where a curve pauses, the mesh can also decide whether that pause counts as the first peak, and so change the value severalfold. Single points in a second code, our DFT code, on the same structures gave most peak stresses within 2%, and all over 1 GPa within 6%. A metal's first slope is less certain than its peak. ", "peak_stress_GPa": {"r2SCAN": 14.8, "PBEsol": 14.5, "RPBE": 9.81}, "agreement": "The methods span 4.99 GPa, or 38% of their mean size.", "strain_at_the_peak_percent": {"r2SCAN": 15.0, "PBEsol": 20.0, "RPBE": 13.7}, "how_the_path_ends": {"r2SCAN, PBEsol and RPBE": "The stress passes through a smooth peak."}, "earlier_instability": "In r²SCAN the path becomes unstable at about 1.34% strain and 1.35 GPa, which is 9% of its highest stress, by a soft phonon at q = (0.5, 0.5, 0). Beyond that the crystal would leave this path. It may fail there, or turn into a less symmetric form that carries more, which wasn't followed.", "peak_stress_over_modulus_under_this_load_r2SCAN": 0.196, "unstrained_crystal": {"space_group": "Pm-3m (221)", "conventional_cell_to_which_the_indices_refer": {"r2SCAN": {"a_ang": 2.919}, "PBEsol": {"a_ang": 2.909}, "RPBE": {"a_ang": 3.002}}, "modulus_under_this_load_from_the_elastic_constants_r2SCAN_GPa": 75, "the_same_from_a_parabola_through_the_path's_first_three_points_r2SCAN_GPa": 85, "structure_r2SCAN": {"cell_ang": [[0.0, 2.064, 2.064], [0.0, -2.064, 2.064], [2.919, 0.0, 0.0]], "atoms_ang": ["Cu 0.000 0.000 0.000", "Zn 1.460 0.000 2.064"]}}, "path_r2SCAN": {"columns": ["strain_percent", "stress_GPa", "energy_meV_per_atom", "volume_change_percent", "strain_along_x_percent", "strain_along_y_percent", "the_Cu–Cu_bond_that_stretches_most_ang"], "rows": ["0.0 | -0.01 | 0.0 | 0.0 | 0.0 | 0.0 | 2.919", "1.0 | 0.94 | 0.3 | 0.2 | -1.3 | 0.6 | 2.942", "2.5 | 2.72 | 2.5 | 0.7 | -2.9 | 1.2 | 2.974", "5.0 | 5.67 | 10.3 | 1.7 | -5.1 | 2.0 | 3.022", "7.5 | 8.64 | 23.7 | 2.9 | -6.8 | 2.7 | 3.068", "10.0 | 11.6 | 42.6 | 4.4 | -8.0 | 3.2 | 3.113", "12.5 | 14.1 | 66.5 | 5.9 | -8.9 | 3.4 | 3.154", "13.8 | 14.7 | 79.7 | 6.7 | -9.3 | 3.4 | 3.174", "15.0 | 14.8 | 93.1 | 7.4 | -9.8 | 3.5 | 3.194", "17.5 | 14.4 | 119.4 | 8.8 | -10.5 | 3.5 | 3.232"]}, "tests_of_stability_r2SCAN": {"columns": ["strain_percent", "lowest_phonon", "stiffness_of_the_softest_long_wave_GPa"], "rows": ["1.0 | 0.52 THz at q = (0.5, 0.5, 0) | 7.9", "2.5 | 0.95i THz at q = (0.5, 0.5, 0) | 7.0", "5.0 | 1.55i THz at q = (0.5, 0.5, 0) | -4.9", "10.0 | 2.12i THz at q = (0.5, 0.5, 0) | -7.9", "13.8 | 2.28i THz at q = (0.5, 0.5, 0) | -13.0"]}, "path_PBEsol_strain_percent_and_stress_GPa": "0.0 -0.01; 1.0 0.78; 2.5 2.45; 5.0 5.24; 7.5 8.18; 10.0 11.4; 12.5 13.9; 15.0 14.4; 17.5 14.5; 20.0 14.5; 22.5 14.1", "path_RPBE_strain_percent_and_stress_GPa": "0.0 0.01; 1.0 0.73; 2.5 2.05; 5.0 4.0; 7.5 6.31; 10.0 8.5; 12.5 9.75; 13.7 9.81; 15.0 9.71; 17.5 9.56; 20.0 9.5", "at_the_highest_stress_r2SCAN": {"space_group": "Cmmm (65)", "stresses_xx_yy_zz_yz_xz_xy_GPa_tension_positive": [0.03, 0.0, 14.8, 0.0, 0.0, 0.0], "bonds_in_the_cell_with_their_lengths_unstrained_and_here_ang": ["2 Cu–Cu: 2.92 to 3.19", "2 Zn–Zn: 2.92 to 3.19", "4 Cu–Zn: 2.53 to 2.71", "4 Cu–Zn: 2.53 to 2.51", "1 Cu–Cu: 2.92 to 2.63", "1 Zn–Zn: 2.92 to 2.63"], "structure": {"cell_ang": [[0.0, 2.137, 2.374], [0.0, -2.137, 2.374], [2.634, 0.0, 0.0]], "atoms_ang": ["Cu 0.000 0.000 0.000", "Zn 1.317 0.000 2.374"]}}, "run_times": ["r²SCAN relaxation of the crystal, in VASP (2 atoms): 148 s on 16 vCPUs (Intel Xeon).", "r²SCAN relaxations along the path, in VASP (2 atoms): 1,248 s on 16 vCPUs (AMD EPYC).", "r²SCAN phonons and stiffness of the unstrained crystal, in VASP (32 atoms): 2,739 s on 32 vCPUs (AMD EPYC).", "r²SCAN phonons and stiffness of the strained crystal, in VASP, 5 runs (32 atoms): 4,516 to 6,082 s each on 32 vCPUs (AMD EPYC, Intel Xeon).", "PBEsol relaxation of the crystal, in VASP (2 atoms): 32 s on 16 vCPUs (AMD EPYC).", "PBEsol relaxations along the path, in VASP (2 atoms): 658 s on 16 vCPUs (Intel Xeon).", "RPBE relaxation of the crystal, in VASP (2 atoms): 39 s on 16 vCPUs (AMD EPYC).", "RPBE relaxations along the path, in VASP (2 atoms): 789 s on 16 vCPUs (AMD EPYC)."]}